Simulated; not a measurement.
{"series": "Adsorption of HBr on hydroxylated HfO₂, beyond DFT", "what_changes": "its form and face", "about": "These values are gathered from the members' own records, and the series may have further members that aren't given here. A pair of members is compared in the methods that have both. The methods disagree on it if two put it in opposite orders, each by more than any stated margin, and it's otherwise too close to tell if one is within that margin. Signs are counted likewise. A percentage is null where the mean size is within the margin. Agreement between methods doesn't show that they're right.", "quantities": [{"quantity": "adsorption energy, in eV", "methods_and_checks": ["Plane-wave PAW DFT, with one adsorbate in a periodic slab's cell. A learned potential proposed the poses, r²SCAN+rVV10 relaxed the best, and the other functionals took its lowest structure, which they relaxed again on metals and left as it was elsewhere, so another form may be lower in them. Each value is for the lowest structure found in which the adsorbate stays whole, counted from the clean slab and the free adsorbate, and is negative for binding. A member that reacted in every start, or in effect in its lowest structure, is missing. Reactions weren't searched for and no barrier was calculated, so a member with no remark on a lower product may be only metastable too. Members can also differ in their cell, as each one's coverage shows, and unlike surfaces in their slab's thickness and in how fully they're ended. The methods beyond DFT are single points on r²SCAN+rVV10's structures. The RPA takes the whole slab and PBEsol's orbitals, and rSE adds renormalised single excitations. A CCSD(T)-corrected value is RPA+rSE's on the slab, or failing that r²SCAN+rVV10's, plus CCSD(T)'s difference from it on a capped cluster."], "members": [{"member": "hydroxylated monoclinic HfO₂(-111), with 2.3 terminal OH and 2.3 bridging OH per nm²", "note": "0.8 per nm²; Br bonded to the surface's Hf at 3.20 Å, hydrogen-bonded; the search also met a lower product of a reaction, at -1.86 eV in r²SCAN+rVV10; in r²SCAN+rVV10 its class is unchecked against measurements; in RPA+rSE its class is unchecked against measurements", "RPA+rSE": -0.57, "RPA": -0.42, "r²SCAN+rVV10": -0.62, "rev-vdW-DF2": -0.52, "RPBE-D3": -0.5, "HSE06-D3": -0.64, "ωB97M-V": -0.55}, {"member": "amorphous HfO₂ with 6.7 OH per nm²", "note": "0.8 per nm²; Br partly bonded to the surface's Hf at 3.46 Å, reaching below the outermost atoms; the search also met a lower product of a reaction, at -1.47 eV in r²SCAN+rVV10; in r²SCAN+rVV10 its class is unchecked against measurements; in RPA+rSE its class is unchecked against measurements", "RPA+rSE": -0.43, "RPA": -0.33, "r²SCAN+rVV10": -0.44, "rev-vdW-DF2": -0.36, "RPBE-D3": -0.39, "HSE06-D3": -0.51, "ωB97M-V": -0.48}], "agreement": {"margin": 0.05, "all methods": {"on_each_member's_sign": {"agree": 2, "disagree": 0}, "on_each_pair's_order": {"agree": 1, "disagree": 0}}, "RPA against RPA+rSE": {"on_each_member's_sign": {"agree": 2, "disagree": 0}, "on_each_pair's_order": {"agree": 1, "disagree": 0}, "mean_difference": 0.125, "mean_absolute_difference_as_percent_of_the_mean_size": 25.0, "mean_absolute_difference_in_changes_between_members_as_percent_of_their_mean_size": 35.7}, "r²SCAN+rVV10 against RPA+rSE": {"on_each_member's_sign": {"agree": 2, "disagree": 0}, "on_each_pair's_order": {"agree": 1, "disagree": 0}, "mean_difference": -0.03, "mean_absolute_difference_as_percent_of_the_mean_size": 6.0, "mean_absolute_difference_in_changes_between_members_as_percent_of_their_mean_size": 28.6}, "rev-vdW-DF2 against RPA+rSE": {"on_each_member's_sign": {"agree": 2, "disagree": 0}, "on_each_pair's_order": {"agree": 1, "disagree": 0}, "mean_difference": 0.06, "mean_absolute_difference_as_percent_of_the_mean_size": 12.0, "mean_absolute_difference_in_changes_between_members_as_percent_of_their_mean_size": 14.3}, "RPBE-D3 against RPA+rSE": {"on_each_member's_sign": {"agree": 2, "disagree": 0}, "on_each_pair's_order": {"agree": 1, "disagree": 0}, "mean_difference": 0.055, "mean_absolute_difference_as_percent_of_the_mean_size": 11.0, "mean_absolute_difference_in_changes_between_members_as_percent_of_their_mean_size": 21.4}, "HSE06-D3 against RPA+rSE": {"on_each_member's_sign": {"agree": 2, "disagree": 0}, "on_each_pair's_order": {"agree": 1, "disagree": 0}, "mean_difference": -0.075, "mean_absolute_difference_as_percent_of_the_mean_size": 15.0, "mean_absolute_difference_in_changes_between_members_as_percent_of_their_mean_size": 7.1}, "ωB97M-V against RPA+rSE": {"on_each_member's_sign": {"agree": 2, "disagree": 0}, "on_each_pair's_order": {"agree": 1, "disagree": 0}, "mean_difference": -0.015, "mean_absolute_difference_as_percent_of_the_mean_size": 7.0, "mean_absolute_difference_in_changes_between_members_as_percent_of_their_mean_size": 50.0}}}]}